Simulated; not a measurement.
{"formula": "AgMgPO4", "space_group": "P-1", "property": "effective masses", "method": {"name": "r²SCAN without spin–orbit coupling or phonons, as the bare bands' conductivity masses, averaged over each edge's carriers at 300 K", "program": "The DFT code and BoltzTraP2 26.3.1", "known_error": "We have no test on bands as narrow as its holes', whose masses depend strongly on the functional, and whose real carriers often hop as small polarons, while in our tests the electrons' masses of 12 semiconductors were 8% off HSE06's."}, "notes": ["A carrier's mass is the harmonic mean over directions.", "The distance to the next band is the least at one k-point, among the states within 0.1 eV of the edge.", "Coordinates of k are in the reciprocal axes of the conventional cell.", "The remaining notes are on the crystal's structure and ground state.", "r²SCAN puts Cu's and Ag's filled d levels too high, so such a compound's gap is typically 0.8 to 1.5 eV too narrow, and can close."], "values": {"electron_mass_mₑ": 0.6, "electron_masses_by_direction_mₑ": {"at 14° from b": 0.48, "at 13° from the normal to the ab plane": 0.66, "at 11° from a": 0.71}, "electron_density_of_states_mass_mₑ": 0.59, "effective_density_of_conduction_states_at_300_K_per_cm3": 1.1e+19, "conduction_bottom_at": "Γ", "distance_to_the_next_conduction_band_eV": 1.55, "hole_mass_mₑ": 3.5, "hole_masses_by_direction_mₑ": {"at 15° from [10−1]": 2.6, "at 14° from [1−11]": 3.3, "at 13° from b": 6.5}, "hole_density_of_states_mass_mₑ": 3.2, "effective_density_of_valence_states_at_300_K_per_cm3": 1.4e+20, "valence_top_at": "zone-boundary point k = (0, 0.5, 0.5)", "distance_to_the_next_valence_band_eV": 0.15}, "structure": {"cell": {"a": 5.615, "b": 6.528, "c": 9.514, "alpha": 74.58, "beta": 79.01, "gamma": 77.59}, "sites": [["Ag", "2i", 0.1995, 0.4609, 0.2682], ["Ag", "2i", 0.3016, 0.6166, 0.629], ["Mg", "2i", 0.2134, 0.8326, 0.9332], ["Mg", "2i", 0.3277, 0.9271, 0.2878], ["P", "2i", 0.1828, 0.1402, 0.5943], ["P", "2i", 0.3256, 0.2844, 0.9702], ["O", "2i", 0.0814, 0.7263, 0.3883], ["O", "2i", 0.1389, 0.1563, 0.9501], ["O", "2i", 0.1788, 0.9264, 0.7145], ["O", "2i", 0.2397, 0.5253, 0.925], ["O", "2i", 0.2465, 0.0995, 0.4403], ["O", "2i", 0.3741, 0.2605, 0.6206], ["O", "2i", 0.3757, 0.2094, 0.1345], ["O", "2i", 0.4151, 0.7788, 0.1152]], "relaxed_in": "r²SCAN", "starting_structure": "a guess, made by putting other elements into another crystal's structure, and relaxing or resizing it with learned potentials"}, "ground_state": {"method": "r²SCAN", "program": "dft", "energy_above_hull_meV_per_atom": 0, "magnetic_order": "none"}, "run_times": {"this_property": ["r²SCAN single point with band energies, 5 runs (28 atoms, 32 k-points): from 14 s (bands at 295 k-points) to 31 s (bands at 320 k-points) on 16 vCPUs (AMD EPYC), summing to 1.8 min.", "BoltzTraP2, band interpolation and Boltzmann transport (28 atoms, 4 bands, 619 irreducible k-points): 6 s on 4 vCPUs (Intel Xeon).", "Together these used 29 vCPU-minutes."]}}